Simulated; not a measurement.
{"material": "P6₃/mmc Cr₂AlC(0001) on F-43m ScPtSb(110)", "family": "metals on semiconductors and insulators", "design": {"substrate": "ScPtSb", "film": "Cr2AlC", "fit": 1}, "method": "One abrupt interface between two stoichiometric slabs in vacuum, at 0 K, with the film strained to the substrate. Indices are on the axes of each space group's standard setting. Each crystal was relaxed beforehand in r²SCAN+rVV10 in VASP. The learned potential PET-MAD ranked its faces and endings, and with D3 chose the arrangement, and but for magnetic metals and some other magnets set the film's thinning and inner displacements and each slab's far face, which DFT holds as they are. r²SCAN+rVV10 in our DFT code (PAW, 480 eV, dipole correction) relaxed up to 6 Å on each side of the interface, and the same atoms of each slab alone, for up to three pairs of endings. The values are those of the pair with the highest work of separation less the cost of its two cuts, which is the potential's less what the bare slabs gain in DFT. Band edges are those of the unstrained bulk crystals in HSE06, plus any spin–orbit shift from r²SCAN in VASP, lined up by the atoms' potentials in each slab's middle, and followed to the interface along any field there.", "check_against_measurements": {"summary": "The barriers were compared with published measurements on 249 pairs, whatever face was measured and with a pair's two barriers related by its measured gap, and were 0.45 eV off for electrons and 0.53 for holes (root mean square), with the largest misses on wide gaps. Their differences between two substrates under one metal beat predicting none, though for electrons only narrowly without the gaps of over 5 eV, but those between two metals on one substrate didn't: they were 0.44 eV off against 0.38, though 70% of those measured at 0.2 eV or more had the right sign. The works were compared with those of 62 pairs, mostly from liquid drops on ceramics or glass and then raised by 28% (the median by which the solid metals' calculated surface energies exceed their liquids' measured surface tensions), and were 0.76 J/m² too high on average, most of all on nitrides, SiC and diamond, and their differences were worse than predicting none (1.04 against 0.54 J/m²). The dipole is unchecked. Where two metals' barriers were calculated to differ by 0.65 eV or more, the measured difference was typically a third of that, so a ranking of metals is the calculation's, and may not hold in real contacts. The 25 electron barriers that were calculated at 0.6 eV or less, with 1.5 eV or more for holes, were 0.5 eV too low on average. About a fifth of the library was added after this comparison: most of its magnets, ordered alloys and semimetals, every crystal of over 24 atoms, and those with Pr, Nd or a noble gas. Eleven electron barriers with those metals, seven of them Cr's, were then 0.77 eV off, or 0.43 without Cr on BN, which was 2.2 eV too low. Three more were stopped unfinished.", "properties": {"electron barrier": {"bar": "missed, with an error in a change of substrate of 0.63 eV, against a bar of 0.40 and 1.31 for predicting no change", "least_change_taken_as_resolved": "0.65 eV"}, "hole barrier": {"bar": "missed, with an error in a change of substrate of 0.80 eV, against a bar of 0.40 and 1.71 for predicting no change", "least_change_taken_as_resolved": "0.8 eV"}}, "failed": {"a barrier's change between two metals on one substrate": "an error of 0.44 eV, against a bar of 0.40 and 0.38 for predicting no change", "work of separation": "an error in a change of 1.04 J/m², against a bar of 0.45 and 0.54 for predicting no change"}}, "known_limit": "Against measurements of liquid metals on crystals with a gap, this method's works of separation did worse than predicting no change. They are those of ideal, clean faces, and can be many times the measured ones, above all on diamond, SiC and nitrides. Our DFT code often warns that a k-mesh, which is shifted off Γ, lacks the crystal's symmetry. For 107 bulk crystals with that warning, the HSE06 gaps were within 0.1 eV of VASP's. Its effect on the slabs is untested.", "warnings": ["Cr₂AlC is taken to have no magnetic order, and so has no spin here, whether or not r²SCAN would give it a moment.", "Nothing tests how far the two crystals would react in time, or whether this interface could be grown. Other faces, endings or oxygen contents can give very different values."], "caution": "Some of these results are doubtful; see the notes after them.", "substrate": {"formula": "ScPtSb", "space_group": "F-43m", "lattice_lengths_A": [6.338, 6.338, 6.338], "face": "(110)", "cells_in_the_ending": 1, "outer_planes_before_relaxing": "ScPtSb, ScPtSb at 2.2 Å", "on_the_relaxed_bare_face": "each element's outermost atom lies at a depth of 0.0 Å for Sb, 0.3 Å for Sc and 0.4 Å for Pt", "hse06_gap_eV": 0.78, "r2scan_rvv10_gap_without_spin_orbit_coupling_eV": 0.75, "spin_orbit_coupling_included": true, "bare_ionisation_energy_eV": 4.01, "bare_electron_affinity_eV": 3.23}, "film": {"formula": "Cr2AlC", "space_group": "P6_3/mmc", "lattice_lengths_A": [2.824, 2.824, 12.603], "face": "(0001)", "cells_in_the_ending": 1, "outer_planes_before_relaxing": "Cr, C at 1.1 Å, Cr at 2.1 Å", "on_the_relaxed_bare_face": "each element's outermost atom lies at a depth of 0.0 Å for Cr, 1.0 Å for C and 4.1 Å for Al", "note": "The lattice lengths are the unstrained crystal's, and the bare levels the strained film's.", "bare_work_function_eV": 4.68}, "fit": "16 cells of Cr₂AlC(0001) on 4 of ScPtSb(110), with [14-50] along [1-1-2], in 113.6 Å² and 248 atoms; the film is strained by +4.2% and −1.3% in the plane and −1.1% along its normal", "values": {"electron_barrier_eV": 0.84, "hole_barrier_eV": -0.07, "work_of_separation_J_per_m2": 3.25, "shortest_distance_across_A": 2.47, "interface_dipole_eV": 0.61}, "standard_errors": {"electron_barrier_eV": 0.07, "hole_barrier_eV": 0.07, "interface_dipole_eV": 0.07}, "definitions": {"electron_barrier_eV": "The substrate's conduction edge less the Fermi level.", "hole_barrier_eV": "The Fermi level less the substrate's valence edge.", "work_of_separation_J_per_m2": "The energy to part the interface into two relaxed slabs, with the film still strained.", "shortest_distance_across_A": "The shortest distance between an atom of the substrate and one of the film.", "interface_dipole_eV": "How far joining raises the film's levels against the substrate's, from where a common vacuum level puts them.", "standard_errors": "Rough allowances for tied endings, a field in a slab, charge in r²SCAN's bands or a semimetal's gap on the k-mesh. They aren't statistical, and leave out the method's own error."}, "search": ["the learned potential PET-MAD, with D3's dispersion, relaxed 32 placings of 2 pairs of endings, and has a work of separation of 3.25 J/m² for this one", "ScPtSb ends, before relaxing and in one cell of its face, in ScPtSb, ScPtSb at 2.2 Å", "Cr₂AlC ends, before relaxing and in one cell of its face, in Cr, C at 1.1 Å, Cr at 2.1 Å"], "other_endings": ["in the same DFT with Cr₂AlC ending in Al, Cr at 2.1 Å, which ranks 0.79 J/m² behind: electron barrier 0.64 eV, hole barrier 0.14 eV, dipole +0.70 eV and work of separation 2.42 J/m², with a bare work function of 4.57 eV for Cr₂AlC and Al–Pt nearest across (its joined cell's furthest atom, of Pt, moved 0.98 Å)"], "bonding": "shortest distance across 2.47 Å (Cr–Pt, the film's atom first); contacts within 1.17 times their covalent radii and 0.7 Å of both atoms' shortest: Cr–Pt 10.6 per nm² at 2.47–3.09 Å, Cr–Sb 8.8 per nm² at 2.53–3.00 Å, Cr–Sc 9.7 per nm² at 2.59–3.27 Å", "structure": {"cell_A": [[4.482, 6.338, 0.0], [-13.446, 6.338, 0.0], [0.0, 0.0, 48.0]], "symbols": "Sc Pt Sb Sc Pt Sb Sc Pt Sb Sc Pt Sb Sc Pt Sb Sc Pt Sb Sc Pt Sb Sc Pt Sb Sc Pt Sb Sc Pt Sb Sc Pt Sb Sc Pt Sb Sc Pt Sb Sc Pt Sb Sc Pt Sb Sc Pt Sb Sc Pt Sb Sc Pt Sb Sc Pt Sb Sc Pt Sb Sc Pt Sb Sc Pt Sb Sc Pt Sb Sc Pt Sb Sc Pt Sb Sc Pt Sb Sc Pt Sb Sc Pt Sb Sc Pt Sb Sc Pt Sb Sc Pt Sb Sc Pt Sb Sc Pt Sb Sc Pt Sb Sc Pt Sb Sc Pt Sb Sc Pt Sb Sc Pt Sb Sc Pt Sb Sc Pt Sb Al Cr C Cr Al Cr C Cr Al Cr C Cr Al Cr C Cr Al Cr C Cr Al Cr C Cr Al Cr C Cr Al Cr C Cr Al Cr C Cr Al Cr C Cr Al Cr C Cr Al Cr C Cr Al Cr C Cr Al Cr C Cr Al Cr C Cr Al Cr C Cr Al Cr C Cr Al Cr C Cr Al Cr C Cr Al Cr C Cr Al Cr C Cr Al Cr C Cr Al Cr C Cr Al Cr C Cr Al Cr C Cr Al Cr C Cr Al Cr C Cr Al Cr C Cr Al Cr C Cr Al Cr C Cr Al Cr C Cr Al Cr C Cr", "substrate_atoms": 120, "positions_from_the_learned_potential_A": [[-6.72, 9.42, 7.69], [-8.96, 7.84, 7.77], [-6.72, 6.24, 7.41], [-8.96, 6.32, 9.82], [-6.73, 11.08, 9.84], [-8.96, 9.52, 9.84], [-6.72, 9.51, 12.07], [-8.96, 7.92, 12.07], [-6.72, 6.34, 12.07], [-8.96, 6.34, 14.32], [-6.72, 11.09, 14.32], [-8.96, 9.51, 14.32], [-6.72, 9.51, 16.56], [-8.96, 7.92, 16.56], [-6.72, 6.34, 16.56], [-8.96, 6.34, 18.8], [-6.72, 11.09, 18.8], [-8.96, 9.51, 18.8], [-6.72, 9.51, 21.04], [-8.96, 7.92, 21.04], [-6.72, 6.34, 21.04], [-8.98, 6.33, 23.28], [-6.75, 11.1, 23.29], [-8.97, 9.49, 23.29], [-6.77, 9.51, 25.54], [-8.96, 7.86, 25.52], [-6.75, 6.22, 25.51], [-8.89, 6.12, 27.69], [-6.78, 11.12, 27.82], [-9.01, 9.28, 27.86], [-2.24, 9.42, 7.69], [-4.48, 7.84, 7.77], [-2.24, 6.24, 7.41], [-4.48, 6.32, 9.82], [-6.73, 4.74, 9.84], [-4.48, 9.52, 9.84], [-2.24, 9.51, 12.07], [-4.48, 7.92, 12.07], [-2.24, 6.34, 12.07], [-4.48, 6.34, 14.32], [-6.72, 4.75, 14.32], [-4.48, 9.51, 14.32], [-6.72, 3.17, 16.56], [-4.48, 7.92, 16.56], [-2.24, 6.34, 16.56], [-4.48, 6.34, 18.8], [-6.72, 4.75, 18.8], [-4.48, 9.51, 18.8], [-6.72, 3.17, 21.04], [-4.48, 7.92, 21.04], [-2.24, 6.34, 21.04], [-4.49, 6.32, 23.25], [-6.74, 4.73, 23.26], [-4.51, 9.51, 23.26], [-2.25, 9.42, 25.47], [-4.57, 7.89, 25.43], [-2.25, 6.39, 25.48], [-4.72, 6.28, 27.67], [-6.67, 4.41, 27.74], [-4.63, 9.32, 27.77], [-11.2, 9.42, 7.69], [0.0, 1.5, 7.77], [-11.2, 6.24, 7.41], [-8.96, 12.66, 9.82], [2.24, 4.74, 9.84], [0.0, 3.18, 9.84], [2.24, 3.17, 12.07], [0.0, 1.58, 12.07], [-11.2, 6.34, 12.07], [0.0, 0.0, 14.32], [2.24, 4.75, 14.32], [0.0, 3.17, 14.32], [2.24, 3.17, 16.56], [0.0, 1.58, 16.56], [-11.2, 6.34, 16.56], [0.0, 0.0, 18.8], [2.24, 4.75, 18.8], [0.0, 3.17, 18.8], [2.24, 3.17, 21.04], [0.0, 1.58, 21.04], [-11.2, 6.34, 21.04], [-13.44, 6.35, 23.29], [2.26, 4.75, 23.29], [0.02, 3.19, 23.26], [-11.18, 9.51, 25.56], [0.02, 1.63, 25.49], [-11.22, 6.31, 25.55], [0.02, 0.07, 27.73], [2.28, 4.76, 27.84], [-0.07, 3.27, 27.77], [-2.24, 3.08, 7.69], [0.0, 7.84, 7.77], [2.24, 6.24, 7.41], [0.0, 6.32, 9.82], [-2.24, 4.74, 9.84], [-4.48, 3.18, 9.84], [-2.24, 3.17, 12.07], [-0.0, 7.92, 12.07], [2.24, 6.34, 12.07], [0.0, 6.34, 14.32], [-2.24, 4.75, 14.32], [-4.48, 3.17, 14.32], [-2.24, 3.17, 16.56], [-0.0, 7.92, 16.56], [2.24, 6.34, 16.56], [0.0, 6.34, 18.8], [-2.24, 4.75, 18.8], [-4.48, 3.17, 18.8], [-2.24, 3.17, 21.04], [-0.0, 7.92, 21.04], [2.24, 6.34, 21.04], [0.03, 6.34, 23.26], [-2.23, 4.78, 23.26], [-4.46, 3.19, 23.25], [-2.18, 3.27, 25.5], [0.06, 7.93, 25.42], [2.3, 6.32, 25.53], [0.09, 6.36, 27.64], [-2.31, 5.13, 27.84], [-4.11, 3.05, 27.72], [-5.28, 4.98, 40.59], [-4.91, 3.4, 38.44], [-3.7, 4.58, 37.39], [-5.29, 4.96, 36.33], [-4.93, 3.37, 34.24], [-5.29, 4.99, 32.17], [-3.72, 4.52, 31.11], [-5.02, 3.42, 30.06], [-7.24, 6.96, 40.59], [-6.87, 5.38, 38.44], [-5.66, 6.56, 37.39], [-7.25, 6.95, 36.33], [-6.89, 5.37, 34.24], [-7.23, 6.99, 32.13], [-5.6, 6.59, 31.08], [-6.84, 5.47, 30.09], [-1.64, 8.55, 40.59], [-1.27, 6.96, 38.44], [-0.06, 8.14, 37.39], [-1.65, 8.53, 36.33], [-1.3, 6.94, 34.25], [-1.66, 8.55, 32.15], [-0.11, 8.12, 31.03], [-1.32, 6.87, 30.03], [-8.08, 4.19, 40.59], [-3.23, 8.94, 38.44], [-6.5, 3.79, 37.39], [-8.09, 4.17, 36.33], [-3.25, 8.93, 34.24], [-8.1, 4.23, 32.16], [-6.54, 3.84, 31.13], [-3.21, 9.01, 30.03], [-10.04, 6.17, 40.59], [-9.67, 4.58, 38.44], [-8.46, 5.77, 37.39], [-10.05, 6.15, 36.33], [-9.69, 4.58, 34.25], [-10.02, 6.22, 32.14], [-8.47, 5.82, 31.05], [-9.74, 4.61, 30.08], [-12.0, 8.15, 40.59], [-11.63, 6.57, 38.44], [-10.42, 7.75, 37.39], [-12.02, 8.13, 36.33], [-11.64, 6.55, 34.25], [-11.99, 8.12, 32.12], [-10.45, 7.78, 30.99], [-11.64, 6.48, 30.07], [-0.51, 3.8, 40.59], [-0.15, 2.21, 38.44], [1.06, 3.39, 37.39], [-0.53, 3.78, 36.33], [-0.17, 2.17, 34.24], [-0.54, 3.73, 32.14], [1.05, 3.35, 31.09], [-0.16, 2.14, 30.07], [-2.48, 5.78, 40.59], [-2.11, 4.19, 38.44], [-0.9, 5.37, 37.39], [-2.49, 5.76, 36.33], [-2.14, 4.14, 34.24], [-2.48, 5.74, 32.18], [-0.89, 5.33, 31.09], [-2.13, 4.18, 30.1], [-4.44, 7.76, 40.59], [-4.07, 6.17, 38.44], [-2.86, 7.35, 37.39], [-4.45, 7.74, 36.33], [-4.09, 6.15, 34.25], [-4.43, 7.76, 32.16], [-2.84, 7.41, 31.1], [-3.94, 6.15, 30.14], [-6.4, 9.74, 40.59], [-6.03, 8.15, 38.44], [-4.82, 9.33, 37.39], [-6.41, 9.72, 36.33], [-6.04, 8.13, 34.25], [-6.39, 9.71, 32.19], [-4.79, 9.36, 31.11], [-5.93, 8.18, 30.03], [-8.36, 11.72, 40.59], [-7.99, 10.13, 38.44], [-6.78, 11.31, 37.39], [-8.37, 11.7, 36.33], [-8.02, 10.09, 34.25], [-8.39, 11.7, 32.2], [-6.76, 11.34, 31.21], [-7.91, 10.2, 30.1], [-1.36, 1.02, 40.59], [3.5, 5.77, 38.44], [0.22, 0.62, 37.39], [-1.37, 1.0, 36.33], [3.46, 5.74, 34.25], [-1.4, 1.0, 32.16], [0.22, 0.58, 31.12], [3.44, 5.75, 30.14], [-3.32, 3.0, 40.59], [-2.95, 1.42, 38.44], [-1.74, 2.6, 37.39], [-3.33, 2.98, 36.33], [1.49, 7.72, 34.24], [-3.37, 2.93, 32.13], [-1.77, 2.55, 31.05], [1.45, 7.73, 29.98], [-9.2, 8.95, 40.59], [-8.83, 7.36, 38.44], [-7.62, 8.54, 37.39], [-9.21, 8.93, 36.33], [-8.84, 7.34, 34.24], [-9.22, 8.92, 32.13], [-7.56, 8.58, 31.06], [-8.81, 7.46, 30.04], [2.29, 4.59, 40.59], [-10.79, 9.34, 38.44], [-9.58, 10.52, 37.39], [2.27, 4.57, 36.33], [-10.82, 9.3, 34.24], [2.25, 4.55, 32.18], [-9.57, 10.52, 31.12], [-10.78, 9.46, 30.01], [0.33, 6.57, 40.59], [0.69, 4.98, 38.44], [1.9, 6.16, 37.39], [0.31, 6.55, 36.33], [0.65, 4.94, 34.24], [0.27, 6.55, 32.14], [1.86, 6.19, 31.12], [0.77, 4.96, 30.08]], "relaxed_positions_A": [[-6.72, 9.42, 7.69], [-8.96, 7.84, 7.77], [-6.72, 6.24, 7.41], [-8.96, 6.32, 9.82], [-6.73, 11.08, 9.84], [-8.96, 9.52, 9.84], [-6.72, 9.51, 12.07], [-8.96, 7.92, 12.07], [-6.72, 6.34, 12.07], [-8.96, 6.34, 14.32], [-6.72, 11.09, 14.32], [-8.96, 9.51, 14.32], [-6.72, 9.51, 16.56], [-8.96, 7.92, 16.56], [-6.72, 6.34, 16.56], [-8.96, 6.34, 18.8], [-6.72, 11.09, 18.8], [-8.96, 9.51, 18.8], [-6.72, 9.51, 21.04], [-8.96, 7.92, 21.04], [-6.72, 6.34, 21.04], [-8.98, 6.32, 23.28], [-6.74, 11.09, 23.29], [-8.97, 9.49, 23.29], [-6.78, 9.51, 25.56], [-8.96, 7.86, 25.51], [-6.75, 6.23, 25.51], [-8.9, 6.12, 27.71], [-6.82, 11.15, 27.83], [-9.03, 9.22, 27.89], [-2.24, 9.42, 7.69], [-4.48, 7.84, 7.77], [-2.24, 6.24, 7.41], [-4.48, 6.32, 9.82], [-6.73, 4.74, 9.84], [-4.48, 9.52, 9.84], [-2.24, 9.51, 12.07], [-4.48, 7.92, 12.07], [-2.24, 6.34, 12.07], [-4.48, 6.34, 14.32], [-6.72, 4.75, 14.32], [-4.48, 9.51, 14.32], [-6.72, 3.17, 16.56], [-4.48, 7.92, 16.56], [-2.24, 6.34, 16.56], [-4.48, 6.34, 18.8], [-6.72, 4.75, 18.8], [-4.48, 9.51, 18.8], [-6.72, 3.17, 21.04], [-4.48, 7.92, 21.04], [-2.24, 6.34, 21.04], [-4.49, 6.33, 23.26], [-6.73, 4.73, 23.26], [-4.51, 9.51, 23.27], [-2.26, 9.43, 25.49], [-4.55, 7.9, 25.43], [-2.25, 6.39, 25.5], [-4.71, 6.29, 27.69], [-6.66, 4.44, 27.77], [-4.69, 9.31, 27.83], [-11.2, 9.42, 7.69], [0.0, 1.5, 7.77], [-11.2, 6.24, 7.41], [-8.96, 12.66, 9.82], [2.24, 4.74, 9.84], [0.0, 3.18, 9.84], [2.24, 3.17, 12.07], [0.0, 1.58, 12.07], [-11.2, 6.34, 12.07], [0.0, 0.0, 14.32], [2.24, 4.75, 14.32], [0.0, 3.17, 14.32], [2.24, 3.17, 16.56], [0.0, 1.58, 16.56], [-11.2, 6.34, 16.56], [0.0, 0.0, 18.8], [2.24, 4.75, 18.8], [0.0, 3.17, 18.8], [2.24, 3.17, 21.04], [0.0, 1.58, 21.04], [-11.2, 6.34, 21.04], [-13.44, 6.35, 23.29], [2.26, 4.75, 23.29], [0.02, 3.19, 23.26], [-11.18, 9.52, 25.57], [0.02, 1.64, 25.47], [-11.22, 6.31, 25.56], [-0.0, 0.11, 27.75], [2.3, 4.78, 27.84], [-0.05, 3.28, 27.77], [-2.24, 3.08, 7.69], [0.0, 7.84, 7.77], [2.24, 6.24, 7.41], [0.0, 6.32, 9.82], [-2.24, 4.74, 9.84], [-4.48, 3.18, 9.84], [-2.24, 3.17, 12.07], [0.0, 7.92, 12.07], [2.24, 6.34, 12.07], [0.0, 6.34, 14.32], [-2.24, 4.75, 14.32], [-4.48, 3.17, 14.32], [-2.24, 3.17, 16.56], [0.0, 7.92, 16.56], [2.24, 6.34, 16.56], [0.0, 6.34, 18.8], [-2.24, 4.75, 18.8], [-4.48, 3.17, 18.8], [-2.24, 3.17, 21.04], [0.0, 7.92, 21.04], [2.24, 6.34, 21.04], [0.02, 6.34, 23.27], [-2.23, 4.77, 23.27], [-4.47, 3.19, 23.25], [-2.19, 3.26, 25.51], [0.05, 7.93, 25.42], [2.29, 6.33, 25.53], [0.12, 6.39, 27.69], [-2.28, 5.12, 27.88], [-4.11, 3.05, 27.74], [-5.27, 5.0, 40.56], [-4.91, 3.41, 38.41], [-3.7, 4.59, 37.37], [-5.29, 4.98, 36.3], [-4.94, 3.37, 34.23], [-5.29, 5.0, 32.18], [-3.72, 4.55, 31.15], [-4.98, 3.45, 30.08], [-7.24, 6.98, 40.56], [-6.87, 5.39, 38.41], [-5.66, 6.57, 37.37], [-7.25, 6.96, 36.3], [-6.9, 5.37, 34.24], [-7.23, 7.01, 32.15], [-5.61, 6.59, 31.1], [-6.86, 5.45, 30.12], [-1.63, 8.56, 40.56], [-1.26, 6.97, 38.41], [-0.06, 8.16, 37.37], [-1.65, 8.54, 36.3], [-1.29, 6.96, 34.24], [-1.64, 8.56, 32.13], [-0.11, 8.13, 31.02], [-1.35, 6.86, 30.08], [-8.08, 4.2, 40.56], [-3.23, 8.96, 38.41], [-6.5, 3.8, 37.37], [-8.09, 4.19, 36.3], [-3.25, 8.94, 34.24], [-8.09, 4.24, 32.18], [-6.53, 3.84, 31.12], [-3.25, 9.02, 30.06], [-10.04, 6.19, 40.56], [-9.67, 4.6, 38.41], [-8.46, 5.78, 37.37], [-10.05, 6.17, 36.3], [-9.7, 4.58, 34.24], [-10.03, 6.22, 32.14], [-8.47, 5.82, 31.08], [-9.7, 4.6, 30.09], [-12.0, 8.17, 40.56], [-11.63, 6.58, 38.41], [-10.42, 7.76, 37.37], [-12.01, 8.15, 36.3], [-11.65, 6.55, 34.24], [-11.99, 8.13, 32.14], [-10.43, 7.78, 31.03], [-11.65, 6.51, 30.07], [-0.51, 3.81, 40.56], [-0.14, 2.22, 38.41], [1.06, 3.4, 37.37], [-0.53, 3.79, 36.3], [-0.17, 2.16, 34.23], [-0.52, 3.76, 32.18], [1.07, 3.37, 31.13], [-0.15, 2.18, 30.11], [-2.47, 5.79, 40.56], [-2.1, 4.2, 38.41], [-0.9, 5.38, 37.37], [-2.49, 5.77, 36.3], [-2.15, 4.14, 34.24], [-2.47, 5.77, 32.21], [-0.89, 5.35, 31.12], [-2.13, 4.19, 30.16], [-4.43, 7.77, 40.56], [-4.07, 6.18, 38.41], [-2.86, 7.37, 37.37], [-4.45, 7.75, 36.3], [-4.09, 6.15, 34.25], [-4.42, 7.78, 32.18], [-2.85, 7.41, 31.11], [-3.95, 6.16, 30.16], [-6.4, 9.75, 40.56], [-6.03, 8.16, 38.41], [-4.82, 9.35, 37.37], [-6.41, 9.73, 36.3], [-6.05, 8.13, 34.24], [-6.39, 9.74, 32.18], [-4.79, 9.37, 31.14], [-5.92, 8.17, 30.07], [-8.36, 11.73, 40.56], [-7.99, 10.14, 38.41], [-6.78, 11.33, 37.37], [-8.37, 11.71, 36.3], [-8.02, 10.1, 34.24], [-8.36, 11.72, 32.19], [-6.77, 11.34, 31.15], [-7.94, 10.17, 30.11], [-1.35, 1.04, 40.56], [3.5, 5.79, 38.41], [0.22, 0.63, 37.37], [-1.37, 1.02, 36.3], [3.46, 5.75, 34.24], [-1.4, 1.02, 32.14], [0.21, 0.59, 31.09], [3.44, 5.73, 30.14], [-3.31, 3.02, 40.56], [-2.95, 1.43, 38.41], [-1.74, 2.61, 37.37], [-3.33, 3.0, 36.3], [1.5, 7.72, 34.24], [-3.36, 2.95, 32.15], [-1.76, 2.58, 31.08], [1.46, 7.76, 30.01], [-9.2, 8.96, 40.56], [-8.83, 7.37, 38.41], [-7.62, 8.55, 37.37], [-9.21, 8.94, 36.3], [-8.85, 7.34, 34.24], [-9.2, 8.94, 32.16], [-7.57, 8.57, 31.06], [-8.83, 7.44, 30.07], [2.29, 4.6, 40.56], [-10.79, 9.35, 38.41], [-9.58, 10.53, 37.37], [2.27, 4.58, 36.3], [-10.82, 9.3, 34.23], [2.26, 4.58, 32.2], [-9.56, 10.53, 31.14], [-10.77, 9.43, 30.07], [0.33, 6.58, 40.56], [0.7, 4.99, 38.41], [1.91, 6.18, 37.37], [0.31, 6.56, 36.3], [0.65, 4.96, 34.24], [0.3, 6.57, 32.14], [1.87, 6.18, 31.09], [0.73, 4.94, 30.1]], "largest_force_eV_per_A": 0.021}, "notes_on_the_results": {"warnings": ["A negative barrier's size isn't reliable, since the edges were corrected after the charge had settled, and the k-mesh misses the band's extremum. It means that there is little or no barrier, and that the other is about the gap."]}, "run_times": ["structure search with the learned potential PET-MAD and D3 (248 atoms): 247 s on 16 vCPUs (Intel Xeon).", "r²SCAN+rVV10 potentials and edges of a bulk crystal in our DFT code (3 atoms): 5 s on 16 vCPUs (AMD EPYC).", "HSE06 band edges of a bulk crystal in our DFT code (3 atoms): 10 s on 16 vCPUs (AMD EPYC).", "r²SCAN+rVV10 relaxation of a slab in our DFT code, 5 runs (120 to 248 atoms): 106 to 1,786 s each on 16 vCPUs (AMD EPYC).", "r²SCAN+rVV10 single point of a slab in our DFT code, 5 runs (120 to 248 atoms): 20 to 787 s each on 16 vCPUs (AMD EPYC, Intel Xeon)."]}